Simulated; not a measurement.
{"property": "nucleation of a metal on a surface: a small cluster, flat against heaped", "metal": "W", "atoms": 5, "substrate": "Cu(111)", "series": ["W clusters on Cu(111), by the number of atoms", "Clusters of 5 atoms on Cu(111), by the metal", "Clusters of 5 W atoms, by the substrate"], "slab": "The slab was cut from the bulk crystal, and its lowest 32 atoms are held. Its cell has 64 atoms.", "method": "Plane-wave PAW DFT, with a dipole correction, a 3×3 k-mesh and 0.15 eV of Gaussian smearing, from which the energies are extrapolated to none. r²SCAN+rVV10 (cutoff 450 eV) chose the structures. RPBE (420 eV) and PBEsol (420 eV) relaxed those again wherever they give a value, with no wider search. Each of these has its own lattice constant. In the DFT code each final energy had a search for lower electronic states with collinear spins, which doesn't try every magnetic order. There is no spin–orbit, zero-point or thermal term, and no vibrations were calculated. The free atom is in each method's lowest state, which needn't be the real atom's.", "search": "The learned potentials PET-MAD-S v1.6.0 and PET-OMat-S v1.0.0 (with D3) relaxed 200 random, grown and altered starts, and any that split or came within 4.3 Å of its periodic image was dropped. r²SCAN+rVV10 at 450 eV on a 2×2 k-mesh shifted off Γ began to relax 12 of their low structures, and went on with 8, of which 3 had the full settings. A potential also chose some of the relaxations' steps, but every structure here ends on DFT's own forces (at most 0.06 eV/Å, or 0.08 in the other relaxed methods).", "definitions": "A cluster is heaped if an atom sits on top of others, or stands over 1.2 Å above one and clearly further from the slab, so an upright one counts. Any other is called flat, and can be tilted, puckered or even three-dimensional. Either may be a saddle. One under which a bond of the slab has parted counts apart, as reacted. Reactions, alloying and defects weren't searched for. But for their difference, the energies are of the lower of flat and heaped, and a positive binding is a gain.", "known_errors": "This method missed our own marks against measurements. In r²SCAN+rVV10, dimers' binding on metals had a median error of 47% (0.09 eV; always guessing the measured median gives 34%), too strong in 6 of 14, with the right sign in 10 of 11 changes over 0.1 eV. Lone atoms' binding, nearly all on metals, had a median error of 26% (0.53 eV; always guessing the measured median gives 15%), too strong in 21 of 26, with the right sign in 48 of 62 changes over 0.1 eV. Whether the flat cluster of six is the lower gave the observed wetting in 50 of 59 pairs, and wrongly said 'wets' in 9 and 'does not wet' in 0, while guessing that metals alone are wetted gets 50. No nitride, silica or passivated face was among these. A search of twice the effort from another seed, on 25 random pairs of this sort, ended over 0.1 eV lower for 8 of 129 structures and as much higher for 1 (by at most 1.2 eV, or 11% of that one's binding against free atoms). It found 6 forms that the first hadn't, and missed 3. With a denser mesh (and a metal one layer thicker) or a wider sheet, the binding per atom of 12 clusters of four against free atoms moved by at most 0.09 eV (2%). Heaped less flat moved by at most 0.11 eV (10% of its mean size), but for one case whose new search missed the lowest heap, by 2.0 eV.", "doubts": ["Some of these results are doubtful; see the notes after them."], "energies_eV": {"heaped less flat, for the whole cluster (positive if flat is lower)": {"r²SCAN+rVV10": -0.59, "RPBE": -0.85, "PBEsol": -0.48}, "binding per atom, against lone adatoms": {"r²SCAN+rVV10": 2.56, "RPBE": 2.64, "PBEsol": 2.99}, "binding of the last atom, against a lone adatom": {"r²SCAN+rVV10": 2.99, "RPBE": 3.2, "PBEsol": 3.38}, "energy per atom over the bulk metal": {"r²SCAN+rVV10": 2.65, "RPBE": 2.4, "PBEsol": 2.58}, "binding per atom, against free atoms": {"r²SCAN+rVV10": 5.7, "RPBE": 5.25, "PBEsol": 6.57}, "binding against two clusters, of 3 and 2 atoms": {"r²SCAN+rVV10": 3.13, "RPBE": 3.08, "PBEsol": 3.09}}, "agreement_on_the_sign": {"heaped less flat, for the whole cluster (positive if flat is lower)": "all 3 methods agree", "binding per atom, against lone adatoms": "all 3 methods agree"}, "structures_in_r²SCAN+rVV10": {"surface_cell_ang": [[10.07, 0.0], [5.04, 8.72]], "flat": {"shape": "planar", "raised_atoms": 0, "distances_between_neighbours_ang": [2.32, 2.32, 2.47, 2.47, 2.53, 2.66, 2.66], "each_atom's_nearest_in_the_slab_ang": ["Cu 2.61, Cu 2.62, Cu 2.64", "Cu 2.60, Cu 2.60, Cu 2.74", "Cu 2.61, Cu 2.62, Cu 2.64", "Cu 2.51, Cu 2.56, Cu 2.62", "Cu 2.51, Cu 2.56, Cu 2.62"], "heights_over_the_clean_slab's_highest_atom_but_H_ang": [2.16, 2.17, 2.16, 2.06, 2.06], "largest_move_of_a_slab_atom_but_H_ang": 0.14, "bader_charge_e": 0.95, "atoms'_Hirshfeld_moments_muB": [0.0, 0.6, 0.0, 0.4, 0.4], "moment_of_the_cell_muB": 1.5, "work_function_eV": 4.15, "binding_within_the_cluster_lifted_off_and_frozen_eV": 15.56, "binding_of_that_frozen_cluster_to_the_slab_eV": 12.34, "distance_to_its_periodic_image_ang": 5.2, "atoms_from_its_middle_ang": ["W 1.73 -0.46 0.04", "W -0.93 -0.54 0.05", "W 0.47 1.73 0.04", "W 0.59 -2.48 -0.06", "W -1.85 1.75 -0.06"], "nearest_slab_atoms_ang": ["Cu 1.82 -1.91 -2.17", "Cu -0.74 2.53 -2.17", "Cu -0.81 -1.94 -2.14", "Cu -2.08 0.27 -2.14", "Cu 1.79 2.48 -2.09", "Cu 3.05 0.31 -2.09", "Cu 0.50 -4.10 -2.12", "Cu -3.30 2.48 -2.12", "Cu 0.48 0.28 -2.15"]}, "heaped": {"shape": "three-dimensional", "raised_atoms": 1, "distances_between_neighbours_ang": [2.45, 2.45, 2.46, 2.46, 2.46, 2.47, 2.54, 2.54, 3.04], "each_atom's_nearest_in_the_slab_ang": ["Cu 4.00", "Cu 2.46, Cu 2.57, Cu 2.81", "Cu 2.61, Cu 2.61", "Cu 2.64, Cu 2.64, Cu 2.88", "Cu 2.46, Cu 2.57, Cu 2.81"], "heights_over_the_clean_slab's_highest_atom_but_H_ang": [3.97, 2.03, 2.26, 2.34, 2.03], "largest_move_of_a_slab_atom_but_H_ang": 0.19, "bader_charge_e": 1.02, "atoms'_Hirshfeld_moments_muB": [0.2, 0.2, 0.1, 0.1, 0.2], "moment_of_the_cell_muB": 0.8, "work_function_eV": 3.73, "binding_within_the_cluster_lifted_off_and_frozen_eV": 18.36, "binding_of_that_frozen_cluster_to_the_slab_eV": 10.13, "distance_to_its_periodic_image_ang": 7.0, "atoms_from_its_middle_ang": ["W -0.03 -0.02 1.44", "W 0.77 -1.31 -0.49", "W -1.65 -0.95 -0.27", "W 1.65 0.96 -0.19", "W -0.75 1.33 -0.49"], "nearest_slab_atoms_ang": ["Cu -1.07 2.41 -2.68", "Cu 1.55 -2.13 -2.68", "Cu 0.23 0.13 -2.55", "Cu -2.33 0.17 -2.52", "Cu -1.01 -2.10 -2.52", "Cu 1.45 2.34 -2.43", "Cu 2.75 0.09 -2.43", "Cu -3.51 -2.03 -2.43"]}}, "lone_adatom": {"binding_against_the_free_atom_eV": {"r²SCAN+rVV10": 3.14, "RPBE": 2.62, "PBEsol": 3.57}, "in_r²SCAN+rVV10": {"each_atom's_nearest_in_the_slab_ang": ["Cu 2.48, Cu 2.49, Cu 2.50"], "heights_over_the_clean_slab's_highest_atom_but_H_ang": [1.95], "largest_move_of_a_slab_atom_but_H_ang": 0.07, "bader_charge_e": 0.27, "atoms'_Hirshfeld_moments_muB": [3.8], "moment_of_the_cell_muB": 4.7, "work_function_eV": 4.27}}, "free_atom's_unpaired_electrons": {"r²SCAN+rVV10": 6.0, "RPBE": 6.0, "PBEsol": 6.0}, "bulk_metal_cohesive_energy_eV": {"r²SCAN+rVV10": 8.35, "RPBE": 7.65, "PBEsol": 9.14}, "clean_slab_in_r²SCAN+rVV10": {"work_function_eV": 4.93}, "other_runs": "Those of the lone adatom, the clean slab and the other references are in this pair's record of two atoms, and each smaller cluster's in its own.", "notes_on_the_results": {"doubts": ["With 4 W a reacted structure lies lower in r²SCAN+rVV10, so the intact ones that the energies use are only metastable."]}, "run_times": ["search for a cluster's structures on the learned potential PET-MAD-S v1.6.0 (69 atoms): 329 s on 8 vCPUs (Intel Xeon).", "search for a cluster's structures on the learned potential PET-OMat-S v1.0.0 (69 atoms): 426 s on 8 vCPUs (AMD EPYC).", "r²SCAN+rVV10 points of a first look at a cluster (first steps chosen on PET-MAD-S v1.6.0, corrected to them), in the DFT code, 9 runs (69 atoms): 248 to 456 s each on 8 vCPUs (AMD EPYC).", "r²SCAN+rVV10 points of a first look at a cluster (first steps chosen on PET-OMat-S v1.0.0, corrected to them), in the DFT code, 3 runs (69 atoms): 175 to 420 s each on 8 vCPUs (AMD EPYC).", "r²SCAN+rVV10 points that relax a cluster (first steps chosen on PET-MAD-S v1.6.0, corrected to them), in the DFT code, 6 runs (69 atoms): 225 to 839 s each on 8 vCPUs (AMD EPYC).", "r²SCAN+rVV10 points that relax a cluster, with the search for lower states (first steps chosen on PET-MAD-S v1.6.0, corrected to them), in the DFT code, 3 runs (69 atoms): 768 to 883 s each on 16 vCPUs (AMD EPYC).", "RPBE points that relax a cluster, with the search for lower states (first steps chosen on PET-MAD-S v1.6.0, corrected to them), in the DFT code, 2 runs (69 atoms): 570 to 580 s each on 16 vCPUs (AMD EPYC).", "PBEsol points that relax a cluster, with the search for lower states (first steps chosen on PET-MAD-S v1.6.0, corrected to them), in the DFT code, 2 runs (69 atoms): 326 to 348 s each on 16 vCPUs (AMD EPYC).", "r²SCAN+rVV10 single points of a cluster lifted off its slab, with the search for lower states, in the DFT code, 2 runs (5 atoms): 153 to 226 s each on 8 vCPUs (AMD EPYC)."]}